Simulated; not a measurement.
{"formula": "Ra2VSe4", "space_group": "P2_1/m", "property": "Bader charges", "method": {"name": "r²SCAN+rVV10, with Bader's analysis of the density", "program": "our DFT code", "known_error": "In our tests on over 100 crystals, our DFT code's and VASP's mean charges of an element differed by 0.01 e in the median, and by about 0.3 e at most, in perchlorates, where our DFT code's match a calculation with all the electrons."}, "notes": ["Sites are numbered by element in the order of the structure's list, and are given only where an element's atoms differ by 0.05 e or more.", "A Bader charge is not an oxidation state: in a salt it's usually smaller, and in an alloy it also counts how the atoms share the space.", "Our own script averages the atoms' charges, and gives any maximum of the density on a bond between two like atoms of a non-metal or metalloid to those atoms.", "The values leave out spin–orbit coupling.", "The remaining notes are on the crystal's structure and ground state.", "Nearly all the compounds of Ra from which the hull is built are copies of like elements' compounds, so a missing competing phase is likelier than usual.", "Without a U, the gap in r²SCAN+rVV10 of a compound with moments on an open d shell can be several times too narrow.", "r²SCAN+rVV10 can choose the wrong magnetic order, or give one to a crystal that really has none."], "structure": {"cell": {"a": 6.969, "b": 7.007, "c": 9.655, "beta": 109.92}, "sites": [["Ra", "2e", 0.1824, 0.25, 0.4089], ["Ra", "2e", 0.2948, 0.25, 0.9665], ["V", "2e", 0.69, 0.25, 0.78], ["Se", "2e", 0.8485, 0.25, 0.0391], ["Se", "2e", 0.9133, 0.25, 0.6461], ["Se", "4f", 0.4689, 0.507, 0.7147]], "relaxed_in": "r²SCAN+rVV10", "starting_structure": "a guess, made by putting other elements into another crystal's structure, with its cell estimated from like compounds, by learned potentials and a fit to DFT's volumes"}, "values": {"mean_charges_e": {"Ra": 1.51, "V": 1.39, "Se": -1.1}, "charges_of_unlike_sites_e": {"Ra1": 1.53, "Ra2": 1.48, "Se1": -1.17, "Se2": -1.14, "Se3": -1.05}, "mean_basin_volumes_Å3": {"Ra": 31.6, "V": 11.2, "Se": 36.8}}, "ground_state": {"method": "r²SCAN+rVV10", "program": "our DFT code", "energy_above_hull_meV_per_atom": 5, "magnetic_order": "antiferromagnetic"}, "run_times": {"this_property": ["Our DFT code, r²SCAN+rVV10 single point with Bader charges (28 atoms, 112 k-points, spin-polarised): 8.9 min on 16 vCPUs (Intel Xeon)."]}}